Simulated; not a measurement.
{"material": "P6₃/mmc Na₃As(0001) on P2₁/c Ba₂Bi₂O₅(10-1)", "family": "junctions of semiconductors and insulators", "design": {"substrate": "Ba2Bi2O5", "film": "Na3As", "fit": 1}, "method": "One abrupt interface between two stoichiometric slabs in vacuum, at 0 K, with the film strained to the substrate. Indices are on the axes of each space group's standard setting. Each crystal was relaxed beforehand in r²SCAN+rVV10 in VASP. The learned potential PET-MAD ranked its faces and endings, and with D3 chose the arrangement, and but for magnetic metals and some other magnets set the film's thinning and inner displacements and each slab's far face, which DFT holds as they are. r²SCAN+rVV10 in our DFT code (PAW, 480 eV, dipole correction) relaxed up to 6 Å on each side of the interface, and the same atoms of each slab alone, for up to three pairs of endings. The values are those of the pair with the highest work of separation less the cost of its two cuts, which is the potential's less what the bare slabs gain in DFT. Band edges are those of the unstrained bulk crystals in HSE06, plus any spin–orbit shift from r²SCAN in VASP, lined up by the atoms' potentials in each slab's middle, and followed to the interface along any field there.", "check_against_measurements": {"summary": "The valence offsets were compared with published measurements on 103 pairs, whatever face was measured, and the conduction offsets on 40, many of them derived from measured gaps. They were 0.91 and 0.93 eV off (root mean square). Half of the valence offsets were within 0.38 eV, but 19 missed by over 1 eV, and the worst by 3.9 eV. Sorted afterwards, those with a face that is said to be made neutral by a partly filled plane, or with a warning of a field, did no better than predicting no change, and those with a gap of over 6 eV were about 1.2 eV off. The work and the dipole are unchecked. About a fifth of the library was added after this comparison: most of its magnets, ordered alloys and semimetals, every crystal of over 24 atoms, and those with Pr, Nd or a noble gas.", "properties": {"valence offset": {"bar": "missed, with a mean error in a change of 0.92 eV, against a bar of 0.35 and 1.76 for predicting no change", "least_change_taken_as_resolved": "0.95 eV"}, "conduction offset": {"bar": "missed, with a mean error in a change of 0.70 eV, against a bar of 0.35 and 1.42 for predicting no change", "least_change_taken_as_resolved": "0.95 eV"}}}, "warnings": ["Nothing tests how far the two crystals would react in time, or whether this interface could be grown. Other faces, endings or oxygen contents can give very different values."], "caution": "Some of these results are doubtful; see the notes after them.", "substrate": {"formula": "Ba2Bi2O5", "space_group": "P2_1/c", "lattice_lengths_A": [7.339, 7.543, 6.07], "face": "(10-1)", "cells_in_the_ending": 1, "outer_planes_before_relaxing": "BaBiO, O at 0.4 Å, O at 0.8 Å, BiO at 1.2 Å", "on_the_relaxed_bare_face": "each element's outermost atom lies at a depth of 0.0 Å for Ba, 0.1 Å for O and 0.2 Å for Bi", "hse06_gap_eV": 2.73, "r2scan_rvv10_gap_without_spin_orbit_coupling_eV": 2.18, "spin_orbit_coupling_included": true, "bare_ionisation_energy_eV": 4.57, "bare_electron_affinity_eV": 1.84}, "film": {"formula": "Na3As", "space_group": "P6_3/mmc", "lattice_lengths_A": [5.011, 5.011, 8.929], "face": "(0001)", "cells_in_the_ending": 1, "outer_planes_before_relaxing": "Na, NaAs at 1.5 Å", "on_the_relaxed_bare_face": "each element's outermost atom lies at a depth of 0.0 Å for Na and 1.4 Å for As", "note": "The lattice lengths are the unstrained crystal's, and the bare levels the strained film's.", "hse06_gap_eV": 0.72, "r2scan_rvv10_gap_without_spin_orbit_coupling_eV": 0.69, "spin_orbit_coupling_included": true, "bare_ionisation_energy_eV": 2.87, "bare_electron_affinity_eV": 2.15}, "fit": "6 cells of Na₃As(0001) on 2 of Ba₂Bi₂O₅(10-1), with [1-100] along [101], in 130.0 Å² and 264 atoms; the film is strained by +0.4% and −0.7% in the plane and +0.1% along its normal", "values": {"valence_offset_eV": 2.16, "conduction_offset_eV": 0.15, "work_of_separation_J_per_m2": 0.72, "shortest_distance_across_A": 2.22, "interface_dipole_eV": 0.47, "alignment": "staggered (type II), with the lower conduction edge in Ba₂Bi₂O₅ and the higher valence edge in Na₃As"}, "standard_errors": {}, "definitions": {"valence_offset_eV": "The film's valence edge less the substrate's.", "conduction_offset_eV": "The film's conduction edge less the substrate's.", "work_of_separation_J_per_m2": "The energy to part the interface into two relaxed slabs, with the film still strained.", "shortest_distance_across_A": "The shortest distance between an atom of the substrate and one of the film.", "interface_dipole_eV": "How far joining raises the film's levels against the substrate's, from where a common vacuum level puts them."}, "search": ["the learned potential PET-MAD, with D3's dispersion, relaxed 32 placings, and has a work of separation of 0.80 J/m² for this one", "Ba₂Bi₂O₅ ends, before relaxing and in one cell of its face, in BaBiO, O at 0.4 Å, O at 0.8 Å, BiO at 1.2 Å", "Na₃As ends, before relaxing and in one cell of its face, in Na, NaAs at 1.5 Å"], "other_endings": [], "bonding": "shortest distance across 2.22 Å (Na–O, the film's atom first); contacts within 1.17 times their covalent radii and 0.7 Å of both atoms' shortest: Na–O 7.7 per nm² at 2.22–2.57 Å, As–Bi 0.8 per nm² at 2.83 Å, As–Ba 1.5 per nm² at 3.25–3.57 Å, Na–Ba 0.8 per nm² at 3.76 Å", "structure": {"cell_A": [[0.0, 8.62, 0.0], [-15.085, 0.0, 0.0], [0.0, 0.0, 56.0]], "symbols": "O Ba Bi O O O Bi Ba O O Ba Bi O O O Bi Ba O O Ba Bi O O O Bi Ba O O Ba Bi O O O Bi Ba O O Ba Bi O O O Bi Ba O O Ba Bi O O O Bi Ba O O Ba Bi O O O Bi Ba O O Ba Bi O O O Bi Ba O O Ba Bi O O O Bi Ba O O Ba Bi O O O Bi Ba O O Ba Bi O O O Bi Ba O O Ba Bi O O O Bi Ba O O Ba Bi O O O Bi Ba O O Ba Bi O O O Bi Ba O O Ba Bi O O O Bi Ba O O Ba Bi O O O Bi Ba O Na Na As Na Na Na As Na Na Na As Na Na Na As Na Na Na As Na Na Na As Na Na Na As Na Na Na As Na Na Na As Na Na Na As Na Na Na As Na Na Na As Na Na Na As Na Na Na As Na Na Na As Na Na Na As Na Na Na As Na Na Na As Na Na Na As Na Na Na As Na Na Na As Na Na Na As Na Na Na As Na Na Na As Na Na Na As Na Na Na As Na Na Na As Na Na Na As Na Na Na As Na Na Na As Na", "substrate_atoms": 144, "positions_from_the_learned_potential_A": [[-6.08, 0.68, 7.39], [-6.88, 6.76, 7.28], [-5.06, 2.46, 7.51], [-4.56, 6.43, 7.8], [-7.22, 4.0, 7.9], [-3.28, 1.75, 8.37], [-2.95, 5.37, 8.43], [-0.78, 1.45, 8.63], [-1.68, 7.02, 8.61], [-5.55, 2.58, 9.64], [-4.36, 8.35, 9.59], [-6.71, 4.32, 9.94], [-6.91, 8.16, 10.1], [-3.62, 5.55, 10.43], [-0.7, 3.18, 10.74], [-0.92, 7.07, 10.92], [-3.23, 2.9, 11.17], [-2.04, 0.2, 11.2], [-5.77, 4.08, 12.24], [-6.96, 1.34, 12.28], [-4.69, 5.86, 12.51], [-4.44, 1.11, 12.66], [-7.54, 7.27, 12.99], [-3.11, 4.82, 13.33], [-2.85, 0.07, 13.48], [-0.58, 4.58, 13.71], [-1.77, 1.85, 13.75], [-5.54, 5.74, 14.78], [-4.35, 3.0, 14.82], [-6.62, 7.52, 15.05], [-6.88, 2.77, 15.2], [-3.77, 0.31, 15.53], [-0.66, 6.48, 15.87], [-0.92, 1.73, 16.02], [-3.19, 6.24, 16.25], [-2.0, 3.51, 16.29], [-5.77, 7.4, 17.32], [-6.96, 4.66, 17.36], [-4.69, 0.56, 17.59], [-4.44, 4.43, 17.74], [-7.54, 1.97, 18.07], [-3.11, 8.14, 18.41], [-2.85, 3.39, 18.56], [-0.58, 7.9, 18.79], [-1.77, 5.17, 18.83], [-5.54, 0.44, 19.85], [-4.35, 6.33, 19.9], [-6.62, 2.22, 20.13], [-6.88, 6.09, 20.28], [-3.77, 3.64, 20.61], [-0.66, 1.18, 20.95], [-0.92, 5.05, 21.1], [-3.18, 0.85, 21.38], [-1.94, 6.85, 21.31], [-5.8, 2.07, 22.42], [-6.94, 8.0, 22.35], [-4.62, 3.78, 22.68], [-4.43, 7.67, 22.96], [-7.38, 5.33, 23.19], [-3.14, 2.64, 23.57], [-2.78, 6.61, 23.7], [-0.58, 2.45, 23.91], [-1.64, 8.37, 23.91], [-5.58, 3.85, 25.17], [-4.47, 0.65, 25.18], [-6.55, 5.69, 25.12], [-7.01, 1.02, 25.54], [-3.46, 6.76, 25.72], [-0.59, 4.29, 26.11], [-0.98, 8.36, 26.31], [-3.1, 3.92, 26.27], [-2.25, 1.38, 26.49], [-13.63, 0.68, 7.39], [-14.43, 6.76, 7.28], [-12.61, 2.46, 7.51], [-12.11, 6.43, 7.8], [-14.77, 4.0, 7.9], [-10.82, 1.75, 8.37], [-10.5, 5.37, 8.43], [-8.33, 1.45, 8.63], [-9.22, 7.02, 8.61], [-13.09, 2.58, 9.64], [-11.9, 8.35, 9.59], [-14.25, 4.32, 9.94], [-14.46, 8.16, 10.1], [-11.16, 5.55, 10.43], [-8.25, 3.18, 10.74], [-8.46, 7.07, 10.92], [-10.78, 2.9, 11.17], [-9.58, 0.2, 11.2], [-13.32, 4.08, 12.24], [-14.5, 1.34, 12.28], [-12.24, 5.86, 12.51], [-11.98, 1.11, 12.66], [0.0, 7.27, 12.99], [-10.65, 4.82, 13.33], [-10.39, 0.07, 13.48], [-8.12, 4.58, 13.71], [-9.31, 1.85, 13.75], [-13.08, 5.74, 14.78], [-11.9, 3.0, 14.82], [-14.16, 7.52, 15.05], [-14.42, 2.77, 15.2], [-11.31, 0.31, 15.53], [-8.21, 6.48, 15.87], [-8.47, 1.73, 16.02], [-10.73, 6.24, 16.25], [-9.54, 3.51, 16.29], [-13.32, 7.4, 17.32], [-14.5, 4.66, 17.36], [-12.24, 0.56, 17.59], [-11.98, 4.43, 17.74], [0.0, 1.97, 18.07], [-10.65, 8.14, 18.41], [-10.39, 3.39, 18.56], [-8.12, 7.9, 18.79], [-9.31, 5.17, 18.83], [-13.08, 0.44, 19.85], [-11.9, 6.33, 19.9], [-14.16, 2.22, 20.13], [-14.42, 6.09, 20.28], [-11.31, 3.64, 20.61], [-8.21, 1.18, 20.95], [-8.47, 5.05, 21.1], [-10.73, 0.94, 21.28], [-9.49, 6.84, 21.38], [-13.31, 2.08, 22.46], [-14.5, 7.95, 22.36], [-12.21, 3.87, 22.64], [-11.95, 7.78, 22.84], [-15.02, 5.27, 23.28], [-10.61, 2.83, 23.43], [-10.43, 6.69, 23.7], [-8.09, 2.69, 23.88], [-9.21, 8.42, 24.01], [-12.94, 3.83, 24.98], [-12.0, 1.01, 24.89], [-14.24, 5.45, 25.23], [-14.45, 0.88, 25.62], [-11.23, 6.97, 25.68], [-8.21, 4.88, 26.05], [-8.72, 0.02, 26.16], [-10.68, 4.36, 26.34], [-9.78, 1.8, 26.25], [-0.42, 2.32, 48.72], [-0.42, 5.2, 47.21], [-2.93, 3.78, 47.29], [-0.43, 2.33, 45.73], [-2.95, 3.76, 44.31], [-0.42, 5.19, 42.79], [-0.42, 2.31, 42.79], [-2.93, 3.76, 41.28], [-0.42, 2.32, 39.83], [-0.42, 5.19, 38.32], [-2.93, 3.76, 38.32], [-0.42, 2.32, 36.81], [-2.93, 3.76, 35.36], [-0.42, 5.19, 33.85], [-0.42, 2.31, 33.85], [-2.99, 3.79, 32.37], [-0.58, 2.55, 30.61], [-0.41, 5.16, 28.56], [-2.96, 3.99, 29.52], [-14.62, 2.55, 27.21], [-5.45, 2.32, 48.72], [-5.45, 5.2, 47.21], [-7.96, 3.78, 47.29], [-5.45, 2.33, 45.73], [-7.97, 3.76, 44.31], [-5.45, 5.19, 42.79], [-5.45, 2.31, 42.79], [-7.96, 3.76, 41.28], [-5.45, 2.32, 39.83], [-5.45, 5.19, 38.32], [-7.96, 3.76, 38.32], [-5.45, 2.32, 36.81], [-7.96, 3.76, 35.36], [-5.45, 5.19, 33.85], [-5.45, 2.31, 33.85], [-7.83, 3.72, 32.44], [-5.31, 2.24, 30.55], [-5.54, 5.15, 29.69], [-8.11, 3.71, 29.66], [-7.04, 2.95, 27.02], [-2.93, 6.63, 48.72], [-2.93, 0.89, 47.21], [-5.45, 8.09, 47.29], [-2.94, 6.64, 45.73], [-5.46, 8.07, 44.31], [-2.93, 0.88, 42.79], [-2.93, 6.62, 42.79], [-5.45, 8.07, 41.28], [-2.93, 6.63, 39.83], [-2.93, 0.88, 38.32], [-5.45, 8.07, 38.32], [-2.93, 6.63, 36.81], [-5.45, 8.07, 35.36], [-2.93, 0.88, 33.85], [-2.93, 6.62, 33.85], [-5.35, 8.1, 32.26], [-2.74, 6.65, 30.82], [-2.87, 1.18, 28.75], [-5.57, 8.01, 29.27], [-3.44, 6.79, 27.93], [-10.47, 2.32, 48.72], [-10.48, 5.2, 47.21], [-12.99, 3.78, 47.29], [-10.48, 2.33, 45.73], [-13.0, 3.76, 44.31], [-10.48, 5.19, 42.79], [-10.48, 2.31, 42.79], [-12.99, 3.76, 41.28], [-10.48, 2.32, 39.83], [-10.48, 5.19, 38.32], [-12.99, 3.76, 38.32], [-10.48, 2.32, 36.81], [-12.99, 3.76, 35.36], [-10.48, 5.19, 33.85], [-10.48, 2.31, 33.85], [-13.05, 3.74, 32.28], [-10.35, 2.26, 31.08], [-10.5, 5.21, 30.04], [-12.82, 3.81, 29.22], [-10.38, 2.0, 28.38], [-7.96, 6.63, 48.72], [-7.96, 0.89, 47.21], [-10.48, 8.09, 47.29], [-7.97, 6.64, 45.73], [-10.49, 8.07, 44.31], [-7.96, 0.88, 42.79], [-7.96, 6.62, 42.79], [-10.48, 8.07, 41.28], [-7.96, 6.63, 39.83], [-7.96, 0.88, 38.32], [-10.48, 8.07, 38.32], [-7.96, 6.63, 36.81], [-10.48, 8.07, 35.36], [-7.96, 0.88, 33.85], [-7.96, 6.62, 33.85], [-10.56, 8.01, 32.43], [-7.94, 6.69, 30.98], [-7.88, 0.85, 29.64], [-10.41, 8.02, 29.58], [-8.06, 6.15, 28.08], [-12.99, 6.63, 48.72], [-12.99, 0.89, 47.21], [-0.42, 8.09, 47.29], [-13.0, 6.64, 45.73], [-0.43, 8.07, 44.31], [-12.99, 0.88, 42.79], [-12.99, 6.62, 42.79], [-0.42, 8.07, 41.28], [-12.99, 6.63, 39.83], [-12.99, 0.88, 38.32], [-0.42, 8.07, 38.32], [-12.99, 6.63, 36.81], [-0.42, 8.07, 35.36], [-12.99, 0.88, 33.85], [-12.99, 6.62, 33.85], [-0.42, 8.22, 32.29], [-13.22, 6.53, 30.69], [-13.0, 0.95, 29.66], [-0.36, 8.09, 29.21], [-12.34, 7.16, 27.65]], "relaxed_positions_A": [[-6.08, 0.68, 7.39], [-6.88, 6.76, 7.28], [-5.06, 2.46, 7.51], [-4.56, 6.43, 7.8], [-7.22, 4.0, 7.9], [-3.28, 1.75, 8.37], [-2.95, 5.37, 8.43], [-0.78, 1.45, 8.63], [-1.68, 7.02, 8.61], [-5.55, 2.58, 9.64], [-4.36, 8.35, 9.59], [-6.71, 4.32, 9.94], [-6.91, 8.16, 10.1], [-3.62, 5.55, 10.43], [-0.7, 3.18, 10.74], [-0.92, 7.07, 10.92], [-3.23, 2.9, 11.17], [-2.04, 0.2, 11.2], [-5.77, 4.08, 12.24], [-6.96, 1.34, 12.28], [-4.69, 5.86, 12.51], [-4.44, 1.11, 12.66], [-7.54, 7.27, 12.99], [-3.11, 4.82, 13.33], [-2.85, 0.07, 13.48], [-0.58, 4.58, 13.71], [-1.77, 1.85, 13.75], [-5.54, 5.74, 14.78], [-4.35, 3.0, 14.82], [-6.62, 7.52, 15.05], [-6.88, 2.77, 15.2], [-3.77, 0.31, 15.53], [-0.66, 6.48, 15.87], [-0.92, 1.73, 16.02], [-3.19, 6.24, 16.25], [-2.0, 3.51, 16.29], [-5.77, 7.4, 17.32], [-6.96, 4.66, 17.36], [-4.69, 0.56, 17.59], [-4.44, 4.43, 17.74], [-7.54, 1.97, 18.07], [-3.11, 8.14, 18.41], [-2.85, 3.39, 18.56], [-0.58, 7.9, 18.79], [-1.77, 5.17, 18.83], [-5.54, 0.44, 19.85], [-4.35, 6.33, 19.9], [-6.62, 2.22, 20.13], [-6.88, 6.09, 20.28], [-3.77, 3.64, 20.61], [-0.66, 1.18, 20.95], [-0.92, 5.05, 21.1], [-3.17, 0.84, 21.43], [-1.94, 6.84, 21.26], [-5.82, 2.08, 22.39], [-6.95, 8.01, 22.37], [-4.65, 3.79, 22.69], [-4.46, 7.6, 22.91], [-7.43, 5.33, 23.16], [-3.18, 2.65, 23.58], [-2.77, 6.63, 23.71], [-0.63, 2.39, 23.95], [-1.75, 8.44, 23.79], [-5.6, 3.87, 25.08], [-4.46, 0.63, 25.17], [-6.56, 5.71, 25.06], [-7.02, 1.0, 25.49], [-3.54, 6.74, 25.7], [-0.62, 4.23, 26.01], [-0.96, 8.34, 26.46], [-3.12, 3.92, 26.27], [-2.26, 1.38, 26.5], [-13.63, 0.68, 7.39], [-14.43, 6.76, 7.28], [-12.61, 2.46, 7.51], [-12.11, 6.43, 7.8], [-14.77, 4.0, 7.9], [-10.82, 1.75, 8.37], [-10.5, 5.37, 8.43], [-8.33, 1.45, 8.63], [-9.22, 7.02, 8.61], [-13.09, 2.58, 9.64], [-11.9, 8.35, 9.59], [-14.25, 4.32, 9.94], [-14.46, 8.16, 10.1], [-11.16, 5.55, 10.43], [-8.25, 3.18, 10.74], [-8.46, 7.07, 10.92], [-10.78, 2.9, 11.17], [-9.58, 0.2, 11.2], [-13.32, 4.08, 12.24], [-14.5, 1.34, 12.28], [-12.24, 5.86, 12.51], [-11.98, 1.11, 12.66], [0.0, 7.27, 12.99], [-10.65, 4.82, 13.33], [-10.39, 0.07, 13.48], [-8.12, 4.58, 13.71], [-9.31, 1.85, 13.75], [-13.08, 5.74, 14.78], [-11.9, 3.0, 14.82], [-14.16, 7.52, 15.05], [-14.42, 2.77, 15.2], [-11.31, 0.31, 15.53], [-8.21, 6.48, 15.87], [-8.47, 1.73, 16.02], [-10.73, 6.24, 16.25], [-9.54, 3.51, 16.29], [-13.32, 7.4, 17.32], [-14.5, 4.66, 17.36], [-12.24, 0.56, 17.59], [-11.98, 4.43, 17.74], [0.0, 1.97, 18.07], [-10.65, 8.14, 18.41], [-10.39, 3.39, 18.56], [-8.12, 7.9, 18.79], [-9.31, 5.17, 18.83], [-13.08, 0.44, 19.85], [-11.9, 6.33, 19.9], [-14.16, 2.22, 20.13], [-14.42, 6.09, 20.28], [-11.31, 3.64, 20.61], [-8.21, 1.18, 20.95], [-8.47, 5.05, 21.1], [-10.73, 0.95, 21.32], [-9.49, 6.84, 21.34], [-13.35, 2.1, 22.42], [-14.52, 7.95, 22.39], [-12.24, 3.88, 22.65], [-11.96, 7.79, 22.84], [-15.0, 5.31, 23.25], [-10.65, 2.81, 23.39], [-10.45, 6.7, 23.72], [-8.13, 2.69, 23.88], [-9.24, 8.43, 24.0], [-12.92, 3.83, 24.93], [-12.02, 1.04, 24.92], [-14.24, 5.43, 25.22], [-14.45, 0.85, 25.66], [-11.24, 7.0, 25.68], [-8.2, 4.92, 26.02], [-8.72, 0.03, 26.15], [-10.68, 4.42, 26.38], [-9.76, 1.83, 26.21], [-0.4, 2.38, 48.78], [-0.4, 5.26, 47.27], [-2.92, 3.84, 47.35], [-0.41, 2.39, 45.78], [-2.93, 3.82, 44.36], [-0.4, 5.25, 42.84], [-0.4, 2.37, 42.84], [-2.92, 3.81, 41.33], [-0.4, 2.38, 39.89], [-0.4, 5.25, 38.38], [-2.92, 3.82, 38.38], [-0.4, 2.38, 36.86], [-2.92, 3.81, 35.42], [-0.4, 5.25, 33.91], [-0.4, 2.37, 33.91], [-2.99, 3.86, 32.41], [-0.58, 2.61, 30.67], [-0.4, 5.24, 28.65], [-2.94, 4.05, 29.51], [-14.72, 2.54, 27.27], [-5.43, 2.38, 48.78], [-5.43, 5.26, 47.27], [-7.95, 3.84, 47.35], [-5.44, 2.39, 45.78], [-7.96, 3.82, 44.36], [-5.43, 5.25, 42.84], [-5.43, 2.37, 42.84], [-7.95, 3.81, 41.33], [-5.43, 2.38, 39.89], [-5.43, 5.25, 38.38], [-7.95, 3.82, 38.38], [-5.43, 2.38, 36.86], [-7.95, 3.81, 35.42], [-5.43, 5.25, 33.91], [-5.43, 2.37, 33.91], [-7.81, 3.78, 32.47], [-5.31, 2.28, 30.63], [-5.52, 5.16, 29.73], [-8.08, 3.74, 29.64], [-7.08, 2.98, 26.98], [-2.92, 6.69, 48.78], [-2.92, 0.95, 47.27], [-5.43, 8.15, 47.35], [-2.92, 6.7, 45.78], [-5.45, 8.13, 44.36], [-2.92, 0.94, 42.84], [-2.92, 6.68, 42.84], [-5.43, 8.12, 41.33], [-2.92, 6.69, 39.89], [-2.92, 0.94, 38.38], [-5.43, 8.13, 38.38], [-2.92, 6.69, 36.86], [-5.43, 8.12, 35.42], [-2.92, 0.94, 33.91], [-2.92, 6.68, 33.91], [-5.36, 8.15, 32.38], [-2.83, 6.74, 30.85], [-2.92, 1.22, 28.78], [-5.48, 8.06, 29.43], [-3.52, 6.78, 27.92], [-10.46, 2.38, 48.78], [-10.46, 5.26, 47.27], [-12.98, 3.84, 47.35], [-10.47, 2.39, 45.78], [-12.99, 3.82, 44.36], [-10.46, 5.25, 42.84], [-10.46, 2.37, 42.84], [-12.98, 3.81, 41.33], [-10.46, 2.38, 39.89], [-10.46, 5.25, 38.38], [-12.98, 3.82, 38.38], [-10.46, 2.38, 36.86], [-12.98, 3.81, 35.42], [-10.46, 5.25, 33.91], [-10.46, 2.37, 33.91], [-13.02, 3.77, 32.33], [-10.28, 2.29, 31.13], [-10.48, 5.24, 30.04], [-12.83, 3.88, 29.18], [-10.34, 2.04, 28.38], [-7.95, 6.69, 48.78], [-7.95, 0.95, 47.27], [-10.46, 8.15, 47.35], [-7.95, 6.7, 45.78], [-10.47, 8.13, 44.36], [-7.95, 0.94, 42.84], [-7.95, 6.68, 42.84], [-10.46, 8.12, 41.33], [-7.95, 6.69, 39.89], [-7.95, 0.94, 38.38], [-10.46, 8.13, 38.38], [-7.95, 6.69, 36.86], [-10.46, 8.12, 35.42], [-7.95, 0.94, 33.91], [-7.95, 6.68, 33.91], [-10.54, 8.05, 32.47], [-7.92, 6.74, 31.03], [-7.84, 0.87, 29.64], [-10.4, 8.08, 29.59], [-8.0, 6.19, 28.09], [-12.97, 6.69, 48.78], [-12.97, 0.95, 47.27], [-0.4, 8.15, 47.35], [-12.98, 6.7, 45.78], [-0.42, 8.13, 44.36], [-12.98, 0.94, 42.84], [-12.98, 6.68, 42.84], [-0.4, 8.12, 41.33], [-12.98, 6.69, 39.89], [-12.98, 0.94, 38.38], [-0.4, 8.13, 38.38], [-12.98, 6.69, 36.86], [-0.4, 8.12, 35.42], [-12.98, 0.94, 33.91], [-12.98, 6.68, 33.91], [-0.43, 8.25, 32.38], [-13.17, 6.58, 30.75], [-12.97, 1.03, 29.71], [-0.35, 8.22, 29.23], [-12.38, 7.2, 27.67]], "largest_force_eV_per_A": 0.03}, "notes_on_the_results": {"warnings": ["The joined cell has rearranged, moving an atom of Na in Na₃As by 2.0 Å, and another search could end elsewhere."]}, "run_times": ["structure search with the learned potential PET-MAD and D3 (264 atoms): 740 s on 16 vCPUs (AMD EPYC).", "r²SCAN+rVV10 potentials and edges of a bulk crystal in our DFT code, 2 runs (8 to 18 atoms): 5 to 12 s each on 16 vCPUs (AMD EPYC, Intel Xeon).", "HSE06 band edges of a bulk crystal in our DFT code (18 atoms): 12 s on 60 vCPUs (AMD EPYC).", "HSE06 band edges of a bulk crystal in our DFT code (8 atoms): 8 s on 16 vCPUs (Intel Xeon).", "r²SCAN+rVV10 relaxation of a slab in our DFT code, 3 runs (120 to 264 atoms): 87 to 1,617 s each on 16 vCPUs (AMD EPYC).", "r²SCAN+rVV10 single point of a slab in our DFT code (264 atoms): 336 s on 60 vCPUs (AMD EPYC).", "r²SCAN+rVV10 single point of a slab in our DFT code, 2 runs (120 to 144 atoms): 102 to 218 s each on 16 vCPUs (AMD EPYC)."]}